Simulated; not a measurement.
{"formula": "CuGaHfSe3", "space_group": "Cmcm", "property": "orbital make-up of the electronic states", "method": {"name": "r²SCAN, with Löwdin's projections of the states", "program": "our DFT code", "known_error": "In our tests on 61 crystals, our DFT code and VASP agreed within 0.05 eV on a centre and 1 point on a share nine times in ten, but another choice of orbitals often changes a share by 10 to 60% of itself, and typically moves a centre by 0.1 eV, or by 0.3 for an early metal's d and 0.7 for a metal's p."}, "notes": ["Our DFT code projects the states on free atoms' orbitals, made orthogonal by Löwdin's method, and our own script averages over energy, so counts and shares are approximate.", "A shell's centre is the mean energy of the middle 80% of its filled states, over all its element's atoms, and its marks are the means around their 10% and 90% points. Its count includes its share of the bonds, so a formally empty shell has one too.", "Energies are from the valence-band top, and states are counted down to −12 eV, or −17 for Ga 4s, Ga 4p, Hf 5d and Se 4p. A shell may have gaps between its marks, so its centre is a mean and needn't be a level. Weight in a distant band can pull a mark far out, and the centre too.", "The shares of the highest filled and the lowest empty state are means over any states that are degenerate with them. Those within 0.3 eV can differ, since a flatter band nearby can outweigh that state.", "The rest of the states lies in shells that aren't named, such as most elements' outer s, or in no orbital, as between the atoms. Most metals' empty p shells aren't projected on, so their neighbours' counts and shares take in part of that weight.", "These states are calculated without spin–orbit coupling, which would split Hf 5d and Se 4p.", "The remaining notes are on the crystal's structure and ground state.", "r²SCAN puts Cu's and Ag's filled d levels too high, so such a compound's gap is typically 0.6 to 1.1 eV too narrow, and can close."], "structure": {"cell": {"a": 3.813, "b": 13.727, "c": 10.059}, "sites": [["Ga", "4c", 0, 0.2505, 0.25], ["Cu", "4c", 0, 0.5354, 0.25], ["Hf", "4a", 0, 0, 0], ["Se", "4c", 0, 0.9245, 0.25], ["Se", "8f", 0, 0.3669, 0.5531]], "relaxed_in": "r²SCAN", "starting_structure": "a guess, made by putting other elements into a known structure and scaling its cell"}, "values": {"filled_shells": {"Ga 4s": {"electrons_per_atom": 1.9, "centre_eV": -4.25, "lower_mark_eV": -6.5, "upper_mark_eV": -1.2}, "Ga 4p": {"electrons_per_atom": 1.0, "centre_eV": null, "lower_mark_eV": null, "upper_mark_eV": -1.4}, "Cu 3d": {"electrons_per_atom": 9.7, "centre_eV": -2.55, "lower_mark_eV": -3.9, "upper_mark_eV": -1.1}, "Hf 5d": {"electrons_per_atom": 2.8, "centre_eV": null, "lower_mark_eV": null, "upper_mark_eV": -1.3}, "Se 4p": {"electrons_per_atom": 4.6, "centre_eV": -3.34, "lower_mark_eV": -5.6, "upper_mark_eV": -1.0}}, "shares_within_0.3_eV_of_the_valence_band_top_percent": {"Se 4p": 57, "Cu 3d": 22, "Ga 4s": 10, "Hf 5d": 7, "Ga 4p": 2, "the rest": 2}, "shares_within_0.3_eV_of_the_conduction_band_bottom_percent": {"Hf 5d": 71, "Se 4p": 11, "Ga 4p": 7, "Cu 3d": 2, "the rest": 8}, "shares_of_the_highest_filled_state_percent": {"Se 4p": 71, "Cu 3d": 28, "the rest": 1}, "shares_of_the_lowest_empty_state_percent": {"Hf 5d": 74, "Se 4p": 9, "Cu 3d": 2, "the rest": 14}}, "ground_state": {"method": "r²SCAN", "program": "our DFT code", "energy_above_hull_meV_per_atom": 157, "magnetic_order": "none"}, "notes_on_the_results": {"notes": ["Part of Ga 4p lies far down, among the s bands, which pull its lower mark down to −13.6 eV, and can pull its centre too, which comes out at −5.41 eV, so neither is given as a value.", "Part of Hf 5d lies far down, among the s bands, which pull its lower mark down to −10.7 eV, and can pull its centre too, which comes out at −3.79 eV, so neither is given as a value."]}, "run_times": {"this_property": ["Our DFT code, r²SCAN single point with density of states (12 atoms, 192 k-points, 1,350-point k-mesh for the density of states): 47 s on 16 vCPUs (AMD EPYC)."]}}